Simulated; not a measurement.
{"formula": "Rb2Po5", "space_group": "C2/m", "property": "Bader charges", "method": {"name": "r²SCAN+rVV10, with Bader's analysis of the density", "program": "our DFT code", "known_error": "In our tests on over 100 crystals, our DFT code's and VASP's mean charges of an element differed by 0.01 e in the median, and by about 0.3 e at most, in perchlorates, where our DFT code's match a calculation with all the electrons."}, "notes": ["Sites are numbered by element in the order of the structure's list, and are given only where an element's atoms differ by 0.05 e or more.", "A Bader charge is not an oxidation state: in a salt it's usually smaller, and in an alloy it also counts how the atoms share the space.", "Our own script averages the atoms' charges, and gives any maximum of the density on a bond between two like atoms of a non-metal or metalloid to those atoms.", "Electrons between the atoms, as in an electride, count as an atom's unless the density has a maximum there.", "The values leave out spin–orbit coupling.", "The remaining notes are on the crystal's structure and ground state.", "Nearly all the compounds of Po from which the hull is built are copies of like elements' compounds, so a missing competing phase is likelier than usual."], "caution": "The crystal's structure or ground state is in some doubt; see the notes after the results.", "structure": {"cell": {"a": 11.728, "b": 9.295, "c": 6.135, "beta": 118.35}, "sites": [["Rb", "4i", 0.3098, 0, 0.6356], ["Po", "2a", 0, 0, 0], ["Po", "8j", 0.0989, 0.2505, 0.7775]], "relaxed_in": "r²SCAN+rVV10", "starting_structure": "a guess, made by putting other elements into another crystal's structure, with its cell estimated from like compounds, by learned potentials and a fit to DFT's volumes"}, "values": {"mean_charges_e": {"Rb": 0.78, "Po": -0.31}, "charges_of_unlike_sites_e": {"Po1": 0.05, "Po2": -0.4}, "mean_basin_volumes_Å3": {"Rb": 30.1, "Po": 46.8}}, "ground_state": {"method": "r²SCAN+rVV10", "program": "our DFT code", "energy_above_hull_meV_per_atom": 1, "magnetic_order": "none"}, "notes_on_the_results": {"notes": ["The remaining notes are on the crystal's structure and ground state.", "The ground state's bands, in r²SCAN+rVV10, touch or overlap only slightly, and that functional can close a real gap."]}, "run_times": {"this_property": ["Our DFT code, r²SCAN+rVV10 single point with Bader charges (7 atoms, 320 k-points): 10 s on 16 vCPUs (AMD EPYC)."]}}